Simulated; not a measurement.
{"property": "local vibrational modes of a defect", "host": "silicon", "formula": "Si", "defect": "C on a site of Si paired with Zn on a site of Si", "symbol": "C_Si–Zn_Si", "charge": "-2", "space_group_of_the_host": "Fd-3m", "series": ["Local modes of C on a site of Si paired with another defect, in silicon", "Local modes of C_Si–Zn_Si in silicon, by charge", "Local modes of C_Si–Zn_Si(-2) across hosts"], "method": "Every value is calculated by DFT, and not measured, in the plane-wave PAW program VASP 6.6.1, and is in the meta-GGA r²SCAN unless it's under another method's name. The cell has 216 sites, on the lattice of r²SCAN in our DFT code, with one mean-value k-point, a cutoff of 500 eV and the PAW files C_GW_new, Si and Zn_GW. Its charge has a uniform background, and its forces no correction for that. Each run began with a rough one in PBEsol, from neutral atoms, whose mismatch in charge can set off a BRMIX warning there. The form and spin that it starts from were the lowest at this charge in HSE06, in a search of many sites, shapes and spins in our DFT code, on an earlier build, in which this charge is stable for some Fermi levels. That leaves out states whose carrier spreads into the host's bands. Such a search misses a lower form in about 4% of cases. r²SCAN relaxed that start, and moved the light atom (C#1) by ±0.02 Å along three axes. The other force constants began as the perfect supercell's in r²SCAN, with guessed springs for new bonds. Those that a local mode needs were then calculated, by further moves along it, until at least 95% of it lay along calculated moves. That analysis is by our own code. To compare methods, r²SCAN, the screened hybrid HSE06 and the GGAs PBEsol and RPBE were each set to relax the defect in a cell of 64 sites with one k-point, and to move it there along the highest of those modes, up to three (only the highest of a degenerate set), allowing for a small change in their shape. All keep that one lattice. Each method's own would change its values. There is no dispersion term, spin–orbit coupling, temperature or zero-point expansion of the lattice.", "lab_check": "For modes of heavier atoms, r²SCAN passed a check against 45 measured lines in semiconductors, with none in an oxide. It found no mode for one. Its harmonic values of the rest were 2.0% off on average and 9% at worst, and its changes between defects in one host were 8% off, with the right sign in 269 of the 270 that were over 3%. HSE06 was about 2% off, and PBEsol and RPBE 3 to 4% too low. Over both H and heavier atoms, 45 isotope shifts were 4.6% off. Most of the measured lines were read in abstracts, reviews and tables, and no mode in a gap of the host's bands was among them.", "known_error": "In four defects in silicon, a 2×2×2 k-mesh changed the local modes in this cell by at most 1.3%. But it changed the two of H beside Pt by 6% and 25%, and H beside Ag didn't converge on it, so a defect with a deep level and a soft bond can be much further off. Harder PAW files at 950 eV changed 115 defects' modes by 0.5% on average and 7% at most. Moving every atom changed three defects' by at most 0.2%. A mode near a band's edge can count as local in one cell and not in another, and one can be missed if it's weakly localised, above all in a gap, or if it lies mostly on a displaced neighbour. Under 1,000 cm⁻¹ HSE06's values, which come from its forces, are now and then rough. ", "definitions": "A local mode here lies outside the perfect crystal's phonon bands (over 1% above their top, or in a gap and 2.5% clear of them), and has at least 30% of its kinetic energy on the light atoms and their neighbours. The defect's other atoms may have modes of their own, which are given apart, and only where they were calculated and lie over 2% above the bands. The point group is that of the atoms within about 3 Å of the defect, to 0.05 Å. Modes that it makes degenerate are given as one, at their mean, since the cell's shape and its k-points can split them, and can lower the point group too. Wavenumbers are harmonic unless they're called anharmonic, and are for each element's commonest isotope. Whether a mode shows in infrared absorption or Raman scattering isn't calculated. A light atom's force constants and own wavenumbers are with every other atom held, along its three principal axes, and aren't lines of a spectrum. Its quartiles are those of the wavenumbers among which its kinetic energy along that axis is shared once all atoms move. Inside the host's bands these are rough, since they rest mostly on the perfect crystal's force constants, and are no sharp lines. A small v is a vacancy.", "structure_in_r²SCAN": {"shape": "One Zn lies 0.41 Å from a 4-fold site of Si, with 1 C at 2.16 Å and 3 Si at 2.41 to 2.42 Å. One C lies on a 4-fold site of Si, with 3 Si at 1.93 Å and 1 Zn at 2.16 Å. Those two atoms are 2.16 Å apart.", "point_group": "C3v", "atoms_Å": {"C#1": "0.000 0.000 0.000", "Si#2": "-1.053 1.047 -1.236", "Si#3": "1.237 1.048 1.053", "Si#4": "-1.049 -1.241 1.048", "Zn#5": "1.247 -1.255 -1.246"}, "largest_force_left_eV/Å": 0.003}, "electrons_in_r²SCAN": {"net_spin_μB": 0, "least_gap_within_one_spin_at_the_k_point_eV": 0.82, "energies_of_other_net_spins_above_it_unrelaxed_with_64_sites_and_one_k_point_eV": {"2 μB": 0.99}}, "top_of_the_host's_phonon_bands_in_r²SCAN": "519 cm⁻¹, from the force constants of a perfect cell of 216 sites.", "local_modes": [{"r²SCAN_wavenumber_cm⁻¹": 683, "degeneracy": 2, "split_in_this_cell_into_cm⁻¹": [686, 680], "lies": "32% above the host's phonon bands", "shares_of_its_kinetic_energy": {"C#1": 0.81, "Si#2": 0.06, "Si#3": 0.06, "Si#4": 0.06}, "isotopes_in_r²SCAN": [{"change": "¹³C in place of ¹²C at C#1", "wavenumber_cm⁻¹": 662, "shift_cm⁻¹": -21.6}], "by_method_with_64_sites_and_one_k_point_cm⁻¹": {"r²SCAN": 675, "HSE06": 692, "PBEsol": 674, "RPBE": 668}, "methods'_range_as_%_of_their_mean": 3.5}], "light_atoms_in_r²SCAN": [{"atom": "C#1", "neighbours_Å": {"Si#2": 1.932, "Si#3": 1.933, "Si#4": 1.934, "Zn#5": 2.164}, "principal_axes": [{"axis": "0.70 -0.01 0.71", "force_constant_eV/Å²": 17.5, "own_wavenumber_cm⁻¹": 630, "quartiles_cm⁻¹": [690, 690, 690]}, {"axis": "-0.41 -0.82 0.39", "force_constant_eV/Å²": 17.2, "own_wavenumber_cm⁻¹": 624, "quartiles_cm⁻¹": [680, 680, 680]}, {"axis": "-0.58 0.57 0.58", "force_constant_eV/Å²": 9.49, "own_wavenumber_cm⁻¹": 464, "quartiles_cm⁻¹": [420, 490, 510]}]}], "bonds_by_method_with_64_sites_and_one_k_point_Å": {"mean from C#1 to Si#2, Si#3 and Si#4": {"r²SCAN": 1.946, "HSE06": 1.94, "PBEsol": 1.942, "RPBE": 1.948}}, "host_crystal": {"primitive_cell_Å": ["0.0000 2.7221 -2.7221", "-2.7221 -2.7221 0.0000", "0.0000 2.7221 2.7221"], "supercell_matrices": {"216 sites": [[-3, -6, -3], [-3, 0, 3], [-3, 0, -3]], "64 sites": [[-2, -4, -2], [-2, 0, 2], [-2, 0, -2]]}}, "run_times": ["r²SCAN relaxation, force constants and local modes, in VASP, in the main cell (216 atoms): 2,524 s on 32 vCPUs (AMD EPYC).", "r²SCAN relaxation and displacements, in VASP, in the small cell (64 atoms): 191 s on 16 vCPUs (AMD EPYC).", "HSE06 relaxation and displacements, in VASP, in the small cell (64 atoms): 690 s on 16 vCPUs (AMD EPYC).", "PBEsol relaxation and displacements, in VASP, in the small cell (64 atoms): 119 s on 16 vCPUs (AMD EPYC).", "RPBE relaxation and displacements, in VASP, in the small cell (64 atoms): 77 s on 16 vCPUs (AMD EPYC).", "r²SCAN single point at another spin, in VASP, in the small cell (64 atoms): 57 s on 16 vCPUs (Intel Xeon)."]}